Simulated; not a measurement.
{"formula": "YHfIr", "space_group": "Pnma", "property": "plasma frequency and Fermi velocity", "method": {"name": "r²SCAN", "program": "The DFT code and BoltzTraP2 26.3.1", "known_error": "In our tests on 28 metals, its plasma frequencies missed the measured ones by 13% in the median and were mostly too high, most of all in the magnets Fe and FeSn, at 1.7 and 2.6 times the measured."}, "notes": ["BoltzTraP2 interpolated the bands from 882 irreducible k-points. The sums over the Fermi surface are at 300 K, without spin–orbit coupling. The plasma frequency is Drude's, unscreened. All electrons are taken to have one mean free path λ, which isn't calculated. Correlations that make electrons heavier are left out."], "structure": {"cell": {"a": 7.022, "b": 4.546, "c": 8.286}, "sites": [["Y", "4c", 0.0139, 0.25, 0.1779], ["Hf", "4c", 0.141, 0.25, 0.5731], ["Ir", "4c", 0.2702, 0.25, 0.9082]], "relaxed_in": "r²SCAN", "starting_structure": "a guess, made by putting other elements into another crystal's structure, and relaxing or resizing it with learned potentials"}, "values": {"plasma_frequency_eV": 2.51, "rms_fermi_velocity_1e5_m_per_s": 2.52, "resistivity_times_mean_free_path_1e-16_ohm_m2": 22.1, "lowest_plasma_frequency_eV": 2.1, "highest_plasma_frequency_eV": 3.03, "resistivity_times_mean_free_path_along_best_axis_1e-16_ohm_m2": 16.0, "resistivity_times_mean_free_path_along_worst_axis_1e-16_ohm_m2": 28.0}, "ground_state": {"method": "r²SCAN", "program": "dft", "energy_above_hull_meV_per_atom": 0, "magnetic_order": "none"}, "notes_on_the_results": {"notes": ["The plasma frequency is 3.03 eV along b, 2.29 along c and 2.10 along a, with a root mean square of 2.51. On their own k-mesh, these sums have 0.83 states per eV and atom at the Fermi level.", "The resistivity times λ is 16.0 × 10⁻¹⁶ Ω m² along b, 26.6 along c and 28.0 along a, with a harmonic mean of 22.1."]}, "run_times": {"this_property": ["r²SCAN single point with band energies, 7 runs (12 atoms, 168 k-points): from 12 s (bands at 60 k-points) to 37 s (bands at 882 k-points) on 16 vCPUs (AMD EPYC), summing to 2.6 min.", "BoltzTraP2, band interpolation and Boltzmann transport, 4 runs (12 atoms, 8 bands): from 4 s (60 irreducible k-points) to 9 s (882 irreducible k-points) on 4 vCPUs (AMD EPYC), summing to 22 s.", "Together these used 43 vCPU-minutes."]}}